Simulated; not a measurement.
{"formula": "Fr2RuF6", "space_group": "P-3m1", "property": "magnetic ground state among collinear orders", "method": {"name": "r²SCAN", "program": "dft", "known_error": "On insulators without a U in our tests, it told rightly whether a magnet has a net moment or is an antiferromagnet in 124 of 135, missed measured ordered moments by 0.4 μB on average, and gave an order to 9 of 22 that really have none."}, "notes": ["The moments are spins alone, and a site's is that within a sphere whose radius is about 0.4 of its atom's shortest bond. That holds only a third to three quarters of a 4d or 5d ion's spin.", "The values with spin–orbit coupling rest on a further run, with no atom moved and the spins started along c. All the others leave it out.", "Rough estimates, from structures that learned potentials relaxed, put some other structures of this formula higher, and DFT didn't calculate them.", "Nearly all the compounds of Fr from which the hull is built are copies of like elements' compounds, so a missing competing phase is likelier than usual.", "The magnetic orders were compared without spin–orbit coupling, which is strong on Ru, and can change which is lowest."], "caution": "Some of these results are doubtful; see the notes after them.", "values": {"magnetic_order": "antiferromagnetic", "kind_of_order_is_decided_in_this_method": false, "net_moment_μB_per_formula_unit": 0.0, "site_moments_μB": {"Ru": [1.19, -1.19], "F": [0.07, -0.07, 0.04, -0.04]}, "with_spin_orbit": {"sizes_of_spin_moments_μB": {"Ru": 1.18}}, "without_it_on_the_same_k_points": {"sizes_of_spin_moments_μB": {"Ru": 1.19}}, "list_of_orders_from_another_structure_or_filling": [{"order": "the ground state's order (spins opposed in all of the Ru–Ru pairs at 5.10 Å, none at 6.31 Å and none at 6.37 Å)", "energy_meV_per_magnetic_atom": -0.4}, {"order": "spins opposed in all of the Ru–Ru pairs at 5.10 Å, none at 6.31 Å and all at 6.37 Å", "energy_meV_per_magnetic_atom": -0.3}, {"order": "spins opposed in none of the Ru–Ru pairs at 5.10 Å, all at 6.31 Å and half at 6.37 Å", "energy_meV_per_magnetic_atom": 0.0}, {"order": "parallel spins", "energy_meV_per_magnetic_atom": 0}]}, "structure": {"cell": {"a": 6.352, "c": 5.099}, "sites": [["Fr", "2d", "1/3", "2/3", 0.2948], ["Ru", "1a", 0, 0, 0], ["F", "6i", 0.1453, 0.8547, 0.7872]], "relaxed_in": "r²SCAN", "starting_structure": "a guess, made by putting other elements into another crystal's structure, with its cell estimated from like compounds, by learned potentials and a fit to DFT's volumes"}, "ground_state": {"method": "r²SCAN", "program": "dft", "energy_above_hull_meV_per_atom": 0}, "notes_on_the_results": {"notes": ["By their coarse meshes of k-points, the list's energies can be several meV off.", "The runs in the list of orders had another structure, spin state or filling of the orbitals than the ground state, so their energies don't measure the coupling of its spins.", "The lowest orders that were compared lie within 1 meV per magnetic atom of each other, so in this method the crystal would order only below about 10 K, if at all, unless other pairs of spins couple more strongly.", "The magnetic order is undecided, since the lowest states are too close to rank with confidence. One of them has a net moment of 2.0 μB per formula unit, and the values are for another. Spins are opposed in all of the Ru–Ru pairs at 5.10 Å and in none at 6.35 Å. The spins form alternating (001) layers, 5.1 Å apart.", "This is the lowest state found from 12 collinear starts. The list's distances and energies, per Ru, are from rougher runs with fewer k-points, on one structure close to the final one. With the two compared states relaxed and with the full k-points, this state lies 0.4 meV per Ru below parallel spins. In the rougher runs, an opposed order at −0.3 meV per Ru has a gap in r²SCAN that is 0.05 eV wider than parallel spins'. The list leaves out further states, from +0.1 up.", "Parallel spins gain 159 meV per Ru on leaving the crystal's symmetry, under which the electrons share a degenerate level's orbitals equally. That comes from filling some of those orbitals rather than others, together with the distortion, and mostly from the filling if the atoms hardly move. The comparison of the orders allows for it.", "A distortion to a lower symmetry strains the crystal by up to 0.9% and shifts atoms by up to 0.05 Å, which is averaged out in the structure that is given. Before that averaging, Ru has 6 F (4 at 1.92 and 2 at 1.95 Å).", "Without a U, the gap in r²SCAN of a compound with moments on an open d shell can be several times too narrow."]}}